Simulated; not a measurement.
{"formula": "CmTaO4", "space_group": "P2/c", "property": "Bader charges", "method": {"name": "r²SCAN, with Bader's analysis of the density", "program": "our DFT code", "known_error": "In our tests on over 100 crystals, our DFT code's and VASP's mean charges of an element differed by 0.01 e in the median, and by about 0.3 e at most, in perchlorates, where our DFT code's match a calculation with all the electrons."}, "notes": ["Sites are numbered by element in the order of the structure's list, and are given only where an element's atoms differ by 0.05 e or more.", "A Bader charge is not an oxidation state: in a salt it's usually smaller, and in an alloy it also counts how the atoms share the space.", "Our own script averages the atoms' charges, and gives any maximum of the density on a bond between two like atoms of a non-metal or metalloid to those atoms.", "The values leave out spin–orbit coupling.", "The remaining notes are on the crystal's structure and ground state.", "Nearly all the compounds of Cm from which the hull is built are copies of like elements' compounds, so a missing competing phase is likelier than usual.", "In a wide-gap oxide of Ti, V, Nb, Ta, Mo or W, the gap in r²SCAN is typically 0 to 15% below the measured edge of absorption, by our tests.", "With spin–orbit coupling a gap in r²SCAN is usually too narrow, so it needn't be nearer the real one than the gap without.", "r²SCAN can choose the wrong magnetic order, or give one to a crystal that really has none."], "values": {"mean_charges_e": {"Cm": 2.2, "Ta": 2.96, "O": -1.29}, "charges_of_unlike_sites_e": {"O1": -1.25, "O2": -1.33}, "mean_basin_volumes_Å3": {"Cm": 16.3, "Ta": 9.6, "O": 13.2}}, "structure": {"cell": {"a": 5.229, "b": 5.59, "c": 5.41, "beta": 96.72}, "sites": [["Cm", "2e", 0, 0.2341, 0.25], ["Ta", "2f", 0.5, 0.6875, 0.25], ["O", "4g", 0.2557, 0.0927, 0.6097], ["O", "4g", 0.2751, 0.4367, 0.993]], "relaxed_in": "r²SCAN", "starting_structure": "a guess, made by putting other elements into another crystal's structure, with its cell estimated from like compounds, by learned potentials and a fit to DFT's volumes"}, "ground_state": {"method": "r²SCAN", "program": "our DFT code", "energy_above_hull_meV_per_atom": 0, "magnetic_order": "antiferromagnetic"}, "run_times": {"this_property": ["Our DFT code, r²SCAN single point with Bader charges (12 atoms, 240 k-points, spin-polarised): 32 s on 16 vCPUs (Intel Xeon)."]}}